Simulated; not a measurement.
{"formula": "Sr7Al13", "space_group": "P-3m1", "property": "Bader charges", "method": {"name": "r²SCAN, with Bader's analysis of the density", "program": "our DFT code", "known_error": "In our tests on over 100 crystals, our DFT code's and VASP's mean charges of an element differed by 0.01 e in the median, and by about 0.3 e at most, in perchlorates, where our DFT code's match a calculation with all the electrons."}, "notes": ["Sites are numbered by element in the order of the structure's list, and are given only where an element's atoms differ by 0.05 e or more.", "A Bader charge is not an oxidation state: in a salt it's usually smaller, and in an alloy it also counts how the atoms share the space.", "Our own script averages the atoms' charges, and gives any maximum of the density on a bond between two like atoms of a non-metal or metalloid to those atoms.", "Electrons between the atoms, as in an electride, count as an atom's unless the density has a maximum there."], "values": {"mean_charges_e": {"Sr": 1.23, "Al": -0.66}, "charges_of_unlike_sites_e": {"Sr1": 1.31, "Sr2": 1.21, "Sr3": 1.23, "Sr4": 1.21, "Al1": -0.61, "Al2": -1.05, "Al3": -0.61, "Al4": -0.58}, "mean_basin_volumes_Å3": {"Sr": 20.5, "Al": 27.0}}, "structure": {"cell": {"a": 5.851, "c": 16.667}, "sites": [["Sr", "1a", 0, 0, 0], ["Sr", "2c", 0, 0, 0.393], ["Sr", "2d", "1/3", "2/3", 0.1075], ["Sr", "2d", "1/3", "2/3", 0.3217], ["Al", "2d", "1/3", "2/3", 0.6468], ["Al", "2d", "1/3", "2/3", 0.908], ["Al", "3f", 0.5, 0, 0.5], ["Al", "6i", 0.1625, 0.8375, 0.784]], "relaxed_in": "r²SCAN", "starting_structure": "a guess, made by putting other elements into another crystal's structure, and relaxing or resizing it with learned potentials"}, "ground_state": {"method": "r²SCAN", "program": "our DFT code", "energy_above_hull_meV_per_atom": 4, "magnetic_order": "none"}, "run_times": {"this_property": ["Our DFT code, r²SCAN single point with Bader charges (20 atoms, 225 k-points): 14 s on 16 vCPUs (AMD EPYC)."]}}